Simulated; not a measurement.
{"property": "segregation of a dopant, solute or vacancy to a planar fault", "host": "TiN", "host_structure": "rock-salt", "fault": "top of the slip by 1/2[1 -1 0] on (1 1 0)", "guest": "Cl on a site of N", "series": ["Guests on sites of N at the top of the slip by 1/2[1 -1 0] on (1 1 0) in rock-salt TiN"], "definition": "A segregation energy is that of the cell with the guest at a site, less that with it at the reference, 11.4 Å from the fault's middle. A negative one means that the fault binds the guest. The crystal has slipped by 0.50 of the vector, where its energy is highest, so a negative one lowers the barrier to slip.", "method": "r²SCAN, with plane waves and PAW, in a fixed periodic cell of 120 sites, in which the faults lie 23 Å apart and the guest 7.3 Å from its images. The learned potential PET-MAD, which knows no charge, relaxed 15 starts, with the guest or its neighbours pushed off each site. r²SCAN relaxed every atom, from each ideal site, keeping each start's symmetry, with each atomic plane's centre held sideways. The plane waves faded out smoothly about a cutoff of 510 eV, with Gaussian smearing of 0.2 eV, and energies are taken to zero width. It was relaxed on 4×4×1 k-points, and its energy is on 10×10×2. The DFT code's search for lower electronic states ran on each final structure, on the coarser mesh, and included magnetic ones. PBEsol and RPBE repeated the main sites as single points on r²SCAN's structures, at 480 and 480 eV. The structures were scaled by 0.993 for PBEsol and 1.010 for RPBE, which brings the pure host to that functional's own volume. There is no spin–orbit coupling, and no vibration or temperature. Neighbours are listed out to 2.58 Å, or to 1.22 times the nearest one's distance if that is more.", "known_errors": "These segregation energies haven't been checked against measurements. Wider or longer cells, or denser k-meshes, moved the energies of ten substitutional solutes in nonmagnetic elemental metals by 0.005 eV (5%) on average, and at most by 0.02. Larger cells weren't tried in compounds. A search with three times the starts and no symmetry changed one of 13 cases drawn at random, none of them an interstitial, by over 0.01 eV. That was Ni in TiN, by 0.06, which can leave its site in several directions. A metal's expansion is an estimate, corrected by the finer mesh's stress and a guessed stiffness, and can differ by 0.05 Å from its relaxed structure's.", "segregation_energy_on_the_site_nearest_the_fault's_middle_eV": {"r2SCAN": -0.855, "PBEsol": -0.962, "RPBE": -0.825}, "agreement": "The methods agree on the sign. They span 0.137, or 16% of their mean size.", "sites": [{"height_ang": 0.98, "segregation_energy_eV": {"r2SCAN": -0.855, "PBEsol": -0.962, "RPBE": -0.825}, "r2SCAN": {"without_the_guest": {"neighbours_ang": "1 Ti at 1.997, 2 Ti at 2.065, 2 Ti at 2.116", "bader_charge_e": -1.76}, "neighbours_ang": "1 Ti at 2.250, 2 Ti at 2.341, 2 Ti at 2.356", "move_off_the_site_ang": 0.04, "bader_charge_e": -0.89, "segregation_on_the_coarser_mesh_eV": -0.859}}, {"height_ang": 2.4, "segregation_energy_eV": {"r2SCAN": 0.308, "PBEsol": 0.387, "RPBE": 0.391}, "r2SCAN": {"without_the_guest": {"neighbours_ang": "2 Ti at 2.047, 2 Ti at 2.116, 2 Ti at 2.126", "bader_charge_e": -1.85}, "neighbours_ang": "2 Ti at 2.336, 2 Ti at 2.349, 2 Ti at 2.430", "move_off_the_site_ang": 0.1, "bader_charge_e": -0.9, "segregation_on_the_coarser_mesh_eV": 0.342}}, {"height_ang": 3.92, "segregation_energy_eV": {"r2SCAN": -0.049}, "r2SCAN": {"without_the_guest": {"neighbours_ang": "4 Ti at 2.117, 2 Ti at 2.128", "bader_charge_e": -1.83}, "neighbours_ang": "2 Ti at 2.338, 2 Ti at 2.377, 2 Ti at 2.409", "move_off_the_site_ang": 0.01, "bader_charge_e": -0.87, "segregation_on_the_coarser_mesh_eV": -0.042}}, {"height_ang": 9.9, "segregation_energy_eV": {"r2SCAN": -0.021}, "r2SCAN": {"without_the_guest": {"neighbours_ang": "4 Ti at 2.116, 2 Ti at 2.121", "bader_charge_e": -1.83}, "neighbours_ang": "2 Ti at 2.345, 4 Ti at 2.381", "move_off_the_site_ang": 0.0, "bader_charge_e": -0.87, "segregation_on_the_coarser_mesh_eV": -0.023}}, {"height_ang": 11.39, "role": "the reference", "stands_at_eV": 0.0, "r2SCAN": {"without_the_guest": {"neighbours_ang": "6 Ti at 2.117", "bader_charge_e": -1.83}, "neighbours_ang": "2 Ti at 2.346, 4 Ti at 2.377", "move_off_the_site_ang": 0.0, "bader_charge_e": -0.87}}], "relaxation_volume_at_the_reference_from_the_cell's_pressure_r2SCAN_ang3": 12.0, "clean_fault_r2SCAN": {"energy_mJ_per_m2": 1446, "expansion_along_the_normal_ang": 0.37, "volume_for_each_site_ang3": 9.63}, "perfect_crystal_r2SCAN": {"space_group": "Fm-3m (225)", "unstrained_cell_to_which_the_indices_refer": {"a_ang": 4.232, "b_ang": 4.232, "c_ang": 4.232, "alpha": 90.0, "beta": 90.0, "gamma": 90.0}, "bulk_modulus_at_fixed_shape_and_sites_GPa": 296}, "structures_r2SCAN": {"about": "The atoms are those nearest the guest, in Å from it, with z along the fault's normal.", "cell_ang": [[5.985, -4.232, 0.0], [5.985, 4.232, 0.0], [0.0, -2.116, 22.804]], "at_a_height_of_0.98_ang": ["Cl 0.000 0.000 0.000", "Ti 0.000 0.002 -2.250", "Ti 0.000 -2.340 0.052", "Ti 0.000 2.340 0.053", "Ti -1.657 0.000 1.675", "Ti 1.657 0.000 1.675", "N 0.000 -2.115 -1.969", "N 0.000 2.114 -1.969", "N 2.954 0.000 0.063", "N -2.954 0.000 0.063", "N -1.492 -2.114 1.483", "N 1.492 -2.114 1.483", "N -1.492 2.114 1.483", "N 1.492 2.114 1.483", "N 0.000 0.000 3.000", "Ti 2.993 0.000 -1.955", "Ti -2.993 0.000 -1.955", "Ti 0.000 -2.106 2.990", "Ti 0.000 2.106 2.990", "Ti 2.993 -2.116 0.075", "Ti -2.993 -2.116 0.075", "N -1.532 0.000 -3.442", "N 1.532 0.000 -3.442"], "at_the_reference": ["Cl 0.000 0.000 0.000", "Ti 0.000 2.346 0.000", "Ti 0.000 -2.346 0.000", "Ti 1.677 0.000 1.684", "Ti 1.677 0.000 -1.684", "Ti -1.677 0.000 1.684", "Ti -1.677 0.000 -1.684", "N 1.492 -2.104 1.508", "N 1.492 2.104 -1.508", "N -1.492 2.104 1.507", "N -1.492 -2.104 -1.507", "N 1.492 2.104 1.507", "N 1.492 -2.104 -1.507", "N -1.492 -2.104 1.508", "N -1.492 2.104 -1.508", "N 2.989 0.000 0.000", "N -2.989 0.000 0.000", "N 0.000 0.000 3.006", "N 0.000 0.000 -3.006", "Ti -2.993 -2.116 0.000", "Ti 2.993 -2.116 0.000", "Ti 0.000 -2.095 3.020", "Ti 0.000 2.095 -3.020", "Ti 0.000 2.095 3.020", "Ti 0.000 -2.095 -3.020"]}, "run_times": ["r²SCAN relaxation of the perfect crystal, in the DFT code (2 atoms): 21 s on 8 vCPUs (AMD EPYC).", "r²SCAN single points of the perfect crystal, in the DFT code (30 atoms): 442 s on 8 vCPUs (AMD EPYC).", "r²SCAN relaxations and single points along a slip, in the DFT code, 6 runs (30 atoms): 153 to 212 s each on 16 vCPUs (AMD EPYC).", "a search of a guest's sites and forms on the learned potential PET-MAD (120 atoms): 115 s on 16 vCPUs (AMD EPYC).", "r²SCAN runs of the wide cell without a guest, in the DFT code, 2 runs (120 atoms): 258 to 891 s each on 16 vCPUs (AMD EPYC, AMD EPYC 9755).", "r²SCAN relaxation and single point of a guest at one site, in the DFT code, 5 runs (120 atoms): 828 to 2,971 s each on 16 vCPUs (AMD EPYC, AMD EPYC 9755, Intel Xeon).", "PBEsol search for the perfect crystal's volume, in the DFT code (2 atoms): 8 s on 8 vCPUs (AMD EPYC).", "PBEsol single points on r²SCAN's structures, in the DFT code, 3 runs (120 atoms): 616 to 856 s each on 16 vCPUs (AMD EPYC 9755, Intel Xeon, Intel Xeon 6975P-C).", "RPBE search for the perfect crystal's volume, in the DFT code (2 atoms): 6 s on 8 vCPUs (AMD EPYC).", "RPBE single points on r²SCAN's structures, in the DFT code, 3 runs (120 atoms): 393 to 1,037 s each on 16 vCPUs (AMD EPYC 9755, Intel Xeon)."]}